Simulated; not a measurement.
{"formula": "Sr6IrZn2", "space_group": "P2_1/c", "property": "orbital make-up of the electronic states", "method": {"name": "r²SCAN, with Löwdin's projections of the states", "program": "our DFT code", "known_error": "In our tests on 61 crystals, our DFT code and VASP agreed within 0.05 eV on a centre and 1 point on a share nine times in ten, but another choice of orbitals often changes a share by 10 to 60% of itself, and typically moves a centre by 0.1 eV, or by 0.3 for an early metal's d and 0.7 for a metal's p."}, "notes": ["Our DFT code projects the states on free atoms' orbitals, made orthogonal by Löwdin's method, and our own script averages over energy, so counts and shares are approximate.", "The values leave out spin–orbit coupling."], "caution": "Some of these results are doubtful; see the notes after them.", "values": {"filled_shells": null, "shares_at_the_fermi_level_percent": null}, "structure": {"cell": {"a": 7.42, "b": 8.487, "c": 13.434, "beta": 123.74}, "sites": [["Sr", "4e", 0.1106, 0.034, 0.2431], ["Sr", "4e", 0.2178, 0.6936, 0.0614], ["Sr", "4e", 0.389, 0.1665, 0.0629], ["Ir", "2a", 0, 0, 0], ["Zn", "4e", 0.2954, 0.1137, 0.7431]], "relaxed_in": "r²SCAN", "starting_structure": "a guess, made by putting other elements into a known structure and scaling its cell"}, "ground_state": {"method": "r²SCAN", "program": "our DFT code", "energy_above_hull_meV_per_atom": 66, "magnetic_order": "ferromagnetic"}, "notes_on_the_results": {"notes": ["A run for this analysis departs from the ground state's: a moment differs by 0.33 μB. So one of the two isn't converged, or they are in different states. For that reason its figures, which follow, don't count as the crystal's values. Filled states per atom, of the shells that this analysis covers, with their centre, and in brackets their mean energies around the 10% and the 90% mark: Ir 5d, 9.0 electrons at −1.90 eV (−2.07 to −1.52); Zn 3d, 10.0 electrons at −7.37 eV (−7.41 to −7.34). Energies are from the Fermi level, and states are counted down to −12 eV, or −17 for Zn 3d. A shell may have gaps between its marks, and a little weight in a distant band can pull either one far out.", "A run for this analysis departs from the ground state's: a moment differs by 0.33 μB. So one of the two isn't converged, or they are in different states. For that reason its figures, which follow, don't count as the crystal's values. States at the Fermi level, per eV and per atom of each element: Sr 4d 0.575, Ir 5d 0.158 and Zn 3d 0.003. So the states there are 60% Sr 4d, 3% Ir 5d and 38% in other orbitals. The d shell of Sr is wide enough to take in part of its neighbours' states, so its share can be too high. All the states, of both spins, per eV and atom: 0.643 at the Fermi level. Below it they average 0.594 over 0.3 eV and 0.593 over 1.5 eV, and above it 0.917 and 0.987. Within 1.5 eV of the Fermi level, and averaged over about 0.1 eV, that density is highest (1.23) at +1.35 eV. It is lowest (0.51) at −0.55 eV.", "The remaining notes are on the crystal's structure and ground state.", "DFT often gives a metal weak moments that the real one lacks, so this one's may not be real."]}, "run_times": {"this_property": ["Our DFT code, r²SCAN single point with density of states, 8 runs (18 atoms, 432-point k-mesh for the density of states, spin-polarised): from 8.5 min (100 k-points) to 24 min (280 k-points) on 16 vCPUs (Intel Xeon), summing to 1.9 h.", "Of these, the runs added for the analysis of the shells (methods run: r²SCAN) used 15 vCPU-hours.", "Of these, the runs added for the analysis of the Fermi level (methods run: r²SCAN) used 15 vCPU-hours.", "A calculation may also rest on runs that weren't added for it."]}}